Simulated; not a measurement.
{"formula": "Y6BeBr10", "space_group": "P-1", "property": "magnetic ground state among collinear orders", "method": {"name": "r²SCAN+rVV10", "program": "dft", "known_error": "On oxides and halides that come out as metals without a U in our tests, it told rightly whether a magnet has a net moment or is an antiferromagnet in 25 of 44, and gave moments to 32 of 38 that have no magnetic order. Its competing phases and elements may have used any of our builds. Put on one zero, their energies agreed within 0.13 meV per atom in nine of ten, but about one magnetic run in fifty ended in another state."}, "notes": ["The moments are spins alone, and a site's is that within a sphere whose radius is about 0.4 of its atom's shortest bond.", "A label such as Y1 counts that element's sites, in the structure's order.", "The polarisation is averaged over about 0.1 eV.", "This is the lowest state found from nine collinear starts.", "Without a U, r²SCAN+rVV10 can turn an insulating oxide or halide with moments into a metal.", "r²SCAN+rVV10 can give a metal moments that are too large, or that the real one lacks, and can choose the wrong order."], "caution": "Some of these results are doubtful; see the notes after them.", "values": {"magnetic_order": "ferromagnetic", "kind_of_order_is_decided_in_this_method": false, "net_moment_μB_per_formula_unit": 0.82, "magnetisation_T": 0.019, "site_moments_μB": {"Y1": 0.04, "Y2": 0.05, "Y3": 0.05, "Be": -0.04}, "spin_polarisation_at_fermi_level_percent": 11}, "structure": {"cell": {"a": 7.033, "b": 8.92, "c": 8.951, "alpha": 108, "beta": 97.11, "gamma": 105.41}, "sites": [["Y", "2i", 0.0273, 0.6959, 0.9058], ["Y", "2i", 0.122, 0.0399, 0.7447], ["Y", "2i", 0.3746, 0.1375, 0.1776], ["Be", "1a", 0, 0, 0], ["Br", "2i", 0.0891, 0.3686, 0.8155], ["Br", "2i", 0.197, 0.7259, 0.6339], ["Br", "2i", 0.2734, 0.0882, 0.4635], ["Br", "2i", 0.3705, 0.4655, 0.275], ["Br", "2i", 0.4495, 0.8126, 0.0926]], "relaxed_in": "r²SCAN+rVV10", "starting_structure": "a guess, made by putting other elements into another crystal's structure, and relaxing or resizing it with learned potentials"}, "ground_state": {"method": "r²SCAN+rVV10", "program": "dft", "energy_above_hull_meV_per_atom": 11}, "notes_on_the_results": {"notes": ["Its moments are too faint for the states to be ranked, so the kind of order isn't decided.", "The pairs that Br bridges at over 140° are Y–Br–Y at 5.82 Å (173 to 175°) and 5.87 Å (172°)."]}}